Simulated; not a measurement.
{"formula": "Cs3VO3Se", "space_group": "P2_1/m", "property": "Bader charges", "method": {"name": "r²SCAN+rVV10, with Bader's analysis of the density", "program": "our DFT code", "known_error": "In our tests on over 100 crystals, our DFT code's and VASP's mean charges of an element differed by 0.01 e in the median, and by about 0.3 e at most, in perchlorates, where our DFT code's match a calculation with all the electrons."}, "notes": ["A Bader charge is not an oxidation state: in a salt it's usually smaller, and in an alloy it also counts how the atoms share the space.", "Our own script averages the atoms' charges, and gives any maximum of the density on a bond between two like atoms of a non-metal or metalloid to those atoms.", "The remaining notes are on the crystal's structure and ground state.", "In a chromate or an alkali metal's vanadate, the gap in r²SCAN+rVV10 can be too wide, as four were by 15 to 23% in our tests."], "structure": {"cell": {"a": 6.948, "b": 6.326, "c": 9.714, "beta": 100.49}, "sites": [["Cs", "2e", 0.1673, 0.25, 0.0328], ["Cs", "2e", 0.2425, 0.25, 0.5086], ["Cs", "2e", 0.7029, 0.25, 0.2377], ["V", "2e", 0.8136, 0.25, 0.7045], ["O", "2e", 0.6955, 0.25, 0.5368], ["O", "4f", 0.0464, 0.5313, 0.2614], ["Se", "2e", 0.5821, 0.25, 0.8566]], "relaxed_in": "r²SCAN+rVV10", "starting_structure": "a guess, made by putting other elements into another crystal's structure, and relaxing or resizing it with learned potentials"}, "values": {"mean_charges_e": {"Cs": 0.83, "V": 2.06, "O": -1.13, "Se": -1.17}, "mean_basin_volumes_Å3": {"Cs": 35.4, "V": 8.3, "O": 18.2, "Se": 40.8}}, "ground_state": {"method": "r²SCAN+rVV10", "program": "our DFT code", "energy_above_hull_meV_per_atom": 0, "magnetic_order": "none"}, "run_times": {"this_property": ["Our DFT code, r²SCAN+rVV10 single point with Bader charges (16 atoms, 90 k-points): 20 s on 16 vCPUs (Intel Xeon)."]}}